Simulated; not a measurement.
{"material": "F-43m CdS(110) on I4/mmm Nd₂O₂Te(103)", "family": "junctions of semiconductors and insulators", "design": {"substrate": "Nd2O2Te", "film": "CdS F-43m", "fit": 1}, "method": "One abrupt interface between two stoichiometric slabs in vacuum, at 0 K, with the film strained to the substrate. Indices are on the axes of each space group's standard setting. Each crystal was relaxed beforehand in r²SCAN+rVV10 in VASP. The learned potential PET-MAD ranked its faces and endings, and with D3 chose the arrangement, and but for magnetic metals and some other magnets set the film's thinning and inner displacements and each slab's far face, which DFT holds as they are. r²SCAN+rVV10 in our DFT code (PAW, 480 eV, dipole correction) relaxed up to 6 Å on each side of the interface, and the same atoms of each slab alone, for up to three pairs of endings. The values are those of the pair with the highest work of separation less the cost of its two cuts, which is the potential's less what the bare slabs gain in DFT. Band edges are those of the unstrained bulk crystals in HSE06, plus any spin–orbit shift from r²SCAN in VASP, lined up by the atoms' potentials in each slab's middle, and followed to the interface along any field there.", "check_against_measurements": {"summary": "The valence offsets were compared with published measurements on 103 pairs, whatever face was measured, and the conduction offsets on 40, many of them derived from measured gaps. They were 0.91 and 0.93 eV off (root mean square). Half of the valence offsets were within 0.38 eV, but 19 missed by over 1 eV, and the worst by 3.9 eV. Sorted afterwards, those with a face that is said to be made neutral by a partly filled plane, or with a warning of a field, did no better than predicting no change, and those with a gap of over 6 eV were about 1.2 eV off. The work and the dipole are unchecked. About a fifth of the library was added after this comparison: most of its magnets, ordered alloys and semimetals, every crystal of over 24 atoms, and those with Pr, Nd or a noble gas.", "properties": {"valence offset": {"bar": "missed, with a mean error in a change of 0.92 eV, against a bar of 0.35 and 1.76 for predicting no change", "least_change_taken_as_resolved": "0.95 eV"}, "conduction offset": {"bar": "missed, with a mean error in a change of 0.70 eV, against a bar of 0.35 and 1.42 for predicting no change", "least_change_taken_as_resolved": "0.95 eV"}}}, "known_limit": "Our DFT code often warns that a k-mesh, which is shifted off Γ, lacks the crystal's symmetry. For 107 bulk crystals with that warning, the HSE06 gaps were within 0.1 eV of VASP's. Its effect on the slabs is untested.", "warnings": ["The 4f electrons of Nd are held in the core, as for a trivalent atom, by pslibrary's PAW files with an added f projector that was set by agreement with VASP.", "In real Nd₂O₂Te, 4f levels can lie inside this gap, which may then be narrower, and neither code has them.", "Nothing tests how far the two crystals would react in time, or whether this interface could be grown. Other faces, endings or oxygen contents can give very different values."], "substrate": {"formula": "Nd2O2Te", "space_group": "I4/mmm", "lattice_lengths_A": [4.046, 4.046, 12.863], "face": "(103)", "cells_in_the_ending": 1, "outer_planes_before_relaxing": "O, Nd₂Te at 0.7 Å, O at 1.5 Å, O at 2.9 Å", "on_the_relaxed_bare_face": "each element's outermost atom lies at a depth of 0.0 Å for O, 0.7 Å for Te and 0.7 Å for Nd", "hse06_gap_eV": 2.17, "r2scan_rvv10_gap_without_spin_orbit_coupling_eV": 1.97, "spin_orbit_coupling_included": true, "bare_ionisation_energy_eV": 4.51, "bare_electron_affinity_eV": 2.33}, "film": {"formula": "CdS", "space_group": "F-43m", "lattice_lengths_A": [5.862, 5.862, 5.862], "face": "(110)", "cells_in_the_ending": 1, "outer_planes_before_relaxing": "CdS, CdS at 2.1 Å", "on_the_relaxed_bare_face": "each element's outermost atom lies at a depth of 0.0 Å for S and 0.7 Å for Cd", "note": "The lattice lengths are the unstrained crystal's, and the bare levels the strained film's.", "hse06_gap_eV": 2.11, "r2scan_rvv10_gap_without_spin_orbit_coupling_eV": 1.5, "spin_orbit_coupling_included": true, "bare_ionisation_energy_eV": 6.7, "bare_electron_affinity_eV": 4.59}, "fit": "3 cells of CdS(110) on 2 of Nd₂O₂Te(103), with [1-10] along [010], in 71.5 Å² and 136 atoms; the film is strained by +0.6% and −2.4% in the plane and +0.7% along its normal", "values": {"valence_offset_eV": -1.43, "conduction_offset_eV": -1.49, "work_of_separation_J_per_m2": 0.72, "shortest_distance_across_A": 2.23, "interface_dipole_eV": 0.77, "alignment": "staggered (type II), with the lower conduction edge in CdS and the higher valence edge in Nd₂O₂Te"}, "standard_errors": {}, "definitions": {"valence_offset_eV": "The film's valence edge less the substrate's.", "conduction_offset_eV": "The film's conduction edge less the substrate's.", "work_of_separation_J_per_m2": "The energy to part the interface into two relaxed slabs, with the film still strained.", "shortest_distance_across_A": "The shortest distance between an atom of the substrate and one of the film.", "interface_dipole_eV": "How far joining raises the film's levels against the substrate's, from where a common vacuum level puts them."}, "search": ["the learned potential PET-MAD, with D3's dispersion, relaxed 32 placings, and has a work of separation of 0.73 J/m² for this one", "Nd₂O₂Te ends, before relaxing and in one cell of its face, in O, Nd₂Te at 0.7 Å, O at 1.5 Å, O at 2.9 Å", "CdS ends, before relaxing and in one cell of its face, in CdS, CdS at 2.1 Å", "the potential has no spin, and was given La in place of Nd"], "other_endings": [], "bonding": "shortest distance across 2.23 Å (Cd–O, the film's atom first); contacts within 1.17 times their covalent radii and 0.7 Å of both atoms' shortest: Cd–O 1.4 per nm² at 2.23 Å, Cd–Te 1.4 per nm² at 2.82 Å, S–Nd 5.6 per nm² at 2.95–3.53 Å", "structure": {"cell_A": [[4.046, 0.0, 0.0], [0.0, 17.685, 0.0], [0.0, 0.0, 56.0]], "symbols": "O Nd Te Nd O O Nd Te Nd O O Nd Te Nd O O Nd Te Nd O O Nd Te Nd O O Nd Te Nd O O Nd Te Nd O O Nd Te Nd O O Nd Te Nd O O Nd Te Nd O O Nd Te Nd O O Nd Te Nd O O Nd Te Nd O O Nd Te Nd O Cd S Cd S Cd S Cd S Cd S Cd S Cd S Cd S Cd S Cd S Cd S Cd S Cd S Cd S Cd S Cd S Cd S Cd S Cd S Cd S Cd S Cd S Cd S Cd S Cd S Cd S Cd S Cd S Cd S Cd S Cd S Cd S Cd S", "substrate_atoms": 70, "positions_from_the_learned_potential_A": [[2.02, 3.98, 6.78], [2.02, 1.73, 7.49], [2.02, 7.79, 7.48], [4.04, 4.87, 7.5], [4.05, 2.64, 8.26], [2.02, 1.3, 9.77], [4.04, 7.85, 10.4], [2.02, 5.02, 10.46], [4.05, 2.17, 10.62], [2.02, 8.75, 11.25], [0.0, 7.38, 12.77], [0.0, 5.14, 13.44], [2.02, 2.26, 13.51], [2.02, 8.23, 13.57], [2.02, 5.99, 14.24], [0.0, 4.6, 15.71], [0.0, 2.37, 16.38], [0.0, 8.33, 16.45], [2.02, 5.45, 16.51], [2.02, 3.21, 17.18], [0.0, 1.83, 18.66], [2.02, 8.43, 19.33], [0.0, 5.55, 19.39], [2.02, 2.67, 19.46], [2.02, 0.44, 20.13], [2.03, 7.89, 21.61], [2.04, 5.64, 22.34], [0.01, 2.78, 22.46], [0.0, 8.78, 22.45], [0.02, 6.53, 23.12], [2.08, 5.28, 24.69], [2.12, 3.08, 25.58], [0.1, 17.63, 25.47], [0.04, 6.21, 25.47], [0.11, 4.01, 26.15], [0.0, 12.83, 6.78], [4.04, 10.57, 7.49], [4.04, 16.63, 7.48], [2.02, 13.71, 7.5], [2.02, 11.48, 8.26], [0.0, 10.15, 9.77], [2.02, 16.69, 10.4], [0.0, 13.86, 10.46], [2.02, 11.01, 10.62], [0.0, 17.59, 11.25], [2.02, 16.22, 12.77], [2.02, 13.99, 13.44], [0.0, 11.11, 13.51], [4.05, 17.07, 13.57], [0.0, 14.83, 14.24], [2.02, 13.44, 15.71], [2.02, 11.21, 16.38], [2.02, 17.17, 16.45], [4.05, 14.29, 16.51], [0.0, 12.06, 17.18], [2.02, 10.67, 18.66], [0.0, 17.27, 19.33], [2.02, 14.4, 19.39], [4.05, 11.52, 19.46], [0.0, 9.28, 20.13], [4.04, 16.76, 21.68], [4.03, 14.49, 22.36], [2.0, 11.66, 22.38], [2.02, 17.65, 22.52], [2.01, 15.37, 23.22], [4.0, 13.92, 24.67], [3.95, 11.65, 25.29], [1.97, 8.94, 25.21], [1.98, 14.82, 25.54], [1.91, 12.43, 26.13], [1.29, 6.82, 48.55], [3.31, 8.02, 49.22], [3.31, 9.35, 47.1], [1.29, 10.86, 46.91], [1.29, 6.43, 44.84], [3.31, 7.94, 44.94], [3.31, 9.33, 42.82], [1.29, 10.85, 42.82], [1.29, 6.38, 40.73], [3.31, 7.9, 40.73], [3.31, 9.33, 38.64], [1.29, 10.85, 38.64], [1.29, 6.38, 36.55], [3.31, 7.9, 36.55], [3.31, 9.33, 34.47], [1.29, 10.85, 34.47], [1.21, 6.49, 32.52], [3.25, 8.01, 32.29], [3.53, 9.4, 30.16], [1.5, 10.94, 30.17], [1.75, 6.57, 29.02], [3.73, 7.75, 28.23], [1.29, 12.71, 48.55], [3.31, 13.92, 49.22], [3.31, 15.25, 47.1], [1.29, 16.75, 46.91], [1.29, 12.33, 44.84], [3.31, 13.84, 44.94], [3.31, 15.23, 42.82], [1.29, 16.74, 42.82], [1.29, 12.28, 40.73], [3.31, 13.79, 40.73], [3.31, 15.23, 38.64], [1.29, 16.74, 38.64], [1.29, 12.28, 36.55], [3.31, 13.79, 36.55], [3.31, 15.23, 34.47], [1.29, 16.74, 34.47], [1.31, 12.27, 32.39], [3.33, 13.79, 32.34], [3.28, 15.33, 30.34], [1.25, 16.82, 30.25], [1.77, 12.65, 28.4], [3.77, 14.18, 28.11], [1.29, 0.92, 48.55], [3.31, 2.13, 49.22], [3.31, 3.46, 47.1], [1.29, 4.96, 46.91], [1.29, 0.54, 44.84], [3.31, 2.05, 44.94], [3.31, 3.44, 42.82], [1.29, 4.95, 42.82], [1.29, 0.49, 40.73], [3.31, 2.0, 40.73], [3.31, 3.44, 38.64], [1.29, 4.95, 38.64], [1.29, 0.49, 36.55], [3.31, 2.0, 36.55], [3.31, 3.44, 34.47], [1.29, 4.95, 34.47], [1.32, 0.47, 32.39], [3.34, 1.95, 32.45], [3.13, 3.33, 30.36], [1.12, 4.84, 30.59], [0.57, 0.57, 28.25], [2.6, 2.07, 28.31]], "relaxed_positions_A": [[2.02, 3.98, 6.78], [2.02, 1.73, 7.49], [2.02, 7.79, 7.48], [4.04, 4.87, 7.5], [4.05, 2.64, 8.26], [2.02, 1.3, 9.77], [4.04, 7.85, 10.4], [2.02, 5.02, 10.46], [4.05, 2.17, 10.62], [2.02, 8.75, 11.25], [0.0, 7.38, 12.77], [0.0, 5.14, 13.44], [2.02, 2.26, 13.51], [2.02, 8.23, 13.57], [2.02, 5.99, 14.24], [0.0, 4.6, 15.71], [0.0, 2.37, 16.38], [0.0, 8.33, 16.45], [2.02, 5.45, 16.51], [2.02, 3.21, 17.18], [0.0, 1.83, 18.66], [2.02, 8.43, 19.33], [0.0, 5.55, 19.39], [2.02, 2.67, 19.46], [2.02, 0.44, 20.13], [2.03, 7.86, 21.57], [2.05, 5.64, 22.29], [-0.01, 2.77, 22.45], [0.01, 8.73, 22.39], [0.03, 6.5, 23.04], [2.09, 5.27, 24.62], [2.15, 3.12, 25.48], [0.13, 17.56, 25.36], [0.05, 6.17, 25.32], [0.12, 4.01, 26.09], [0.0, 12.83, 6.78], [4.04, 10.57, 7.49], [4.04, 16.63, 7.48], [2.02, 13.71, 7.5], [2.02, 11.48, 8.26], [0.0, 10.15, 9.77], [2.02, 16.69, 10.4], [0.0, 13.86, 10.46], [2.02, 11.01, 10.62], [0.0, 17.59, 11.25], [2.02, 16.22, 12.77], [2.02, 13.99, 13.44], [0.0, 11.11, 13.51], [4.05, 17.07, 13.57], [0.0, 14.83, 14.24], [2.02, 13.44, 15.71], [2.02, 11.21, 16.38], [2.02, 17.17, 16.45], [4.05, 14.29, 16.51], [0.0, 12.06, 17.18], [2.02, 10.67, 18.66], [0.0, 17.27, 19.33], [2.02, 14.4, 19.39], [4.05, 11.52, 19.46], [0.0, 9.28, 20.13], [4.04, 16.76, 21.63], [4.03, 14.52, 22.28], [2.0, 11.67, 22.31], [2.02, 17.61, 22.43], [2.01, 15.35, 23.12], [4.0, 13.89, 24.54], [3.94, 11.63, 25.08], [1.95, 8.94, 25.14], [1.98, 14.73, 25.37], [1.91, 12.38, 25.98], [1.3, 6.81, 48.44], [3.32, 8.01, 49.11], [3.32, 9.34, 46.99], [1.3, 10.84, 46.81], [1.3, 6.42, 44.73], [3.32, 7.93, 44.83], [3.32, 9.32, 42.71], [1.3, 10.83, 42.71], [1.3, 6.37, 40.62], [3.32, 7.88, 40.62], [3.32, 9.32, 38.53], [1.3, 10.83, 38.53], [1.3, 6.37, 36.45], [3.32, 7.88, 36.44], [3.32, 9.32, 34.36], [1.3, 10.83, 34.36], [1.23, 6.49, 32.4], [3.26, 8.0, 32.18], [3.52, 9.35, 29.98], [1.5, 10.89, 30.03], [1.71, 6.47, 28.9], [3.7, 7.62, 28.09], [1.3, 12.7, 48.44], [3.32, 13.9, 49.11], [3.32, 15.23, 46.99], [1.3, 16.74, 46.81], [1.3, 12.31, 44.73], [3.32, 13.82, 44.83], [3.32, 15.21, 42.71], [1.3, 16.73, 42.71], [1.3, 12.26, 40.62], [3.32, 13.78, 40.62], [3.32, 15.21, 38.53], [1.3, 16.73, 38.53], [1.3, 12.26, 36.45], [3.32, 13.78, 36.44], [3.32, 15.21, 34.36], [1.3, 16.73, 34.36], [1.32, 12.25, 32.24], [3.33, 13.77, 32.24], [3.28, 15.28, 30.18], [1.24, 16.79, 30.13], [1.71, 12.59, 28.19], [3.72, 14.13, 27.97], [1.3, 0.91, 48.44], [3.32, 2.11, 49.11], [3.32, 3.44, 46.99], [1.3, 4.95, 46.81], [1.3, 0.52, 44.73], [3.32, 2.04, 44.83], [3.32, 3.42, 42.71], [1.3, 4.94, 42.71], [1.3, 0.47, 40.62], [3.32, 1.99, 40.62], [3.32, 3.42, 38.53], [1.3, 4.94, 38.53], [1.3, 0.47, 36.45], [3.32, 1.99, 36.44], [3.32, 3.42, 34.36], [1.3, 4.94, 34.36], [1.32, 0.44, 32.24], [3.34, 1.92, 32.36], [3.16, 3.28, 30.25], [1.14, 4.78, 30.54], [0.55, 0.54, 28.07], [2.57, 2.06, 28.2]], "largest_force_eV_per_A": 0.044}, "run_times": ["structure search with the learned potential PET-MAD and D3 (136 atoms): 187 s on 16 vCPUs (Intel Xeon).", "r²SCAN+rVV10 potentials and edges of a bulk crystal in our DFT code, 2 runs (2 to 5 atoms): 9 to 13 s each on 16 vCPUs (Intel Xeon).", "HSE06 band edges of a bulk crystal in our DFT code (5 atoms): 28 s on 16 vCPUs (AMD EPYC).", "HSE06 band edges of a bulk crystal in our DFT code (2 atoms): 7 s on 16 vCPUs (Intel Xeon).", "r²SCAN+rVV10 relaxation of a slab in our DFT code, 3 runs (66 to 136 atoms): 48 to 1,643 s each on 16 vCPUs (Intel Xeon).", "r²SCAN+rVV10 single point of a slab in our DFT code, 3 runs (66 to 136 atoms): 55 to 708 s each on 16 vCPUs (Intel Xeon)."]}